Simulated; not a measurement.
{"formula": "Sc11Mg9Pd4", "space_group": "Cmmm", "property": "orbital make-up of the electronic states", "method": {"name": "r²SCAN, with Löwdin's projections of the states", "program": "our DFT code", "known_error": "In our tests on 61 crystals, our DFT code and VASP agreed within 0.05 eV on a centre and 1 point on a share nine times in ten, but another choice of orbitals often changes a share by 10 to 60% of itself, and typically moves a centre by 0.1 eV, or by 0.3 for an early metal's d and 0.7 for a metal's p."}, "notes": ["Our DFT code projects the states on free atoms' orbitals, made orthogonal by Löwdin's method, and our own script averages over energy, so counts and shares are approximate.", "A shell's centre is the mean energy of the middle 80% of its filled states, over all its element's atoms, and its marks are the means around their 10% and 90% points. Its count includes its share of the bonds, so a formally empty shell has one too.", "Energies are from the Fermi level, and states are counted down to −12 eV, or −17 for Sc 3d. A shell may have gaps between its marks, so its centre is a mean and needn't be a level. Weight in a distant band can pull a mark far out, and the centre too.", "Densities of states are of both spins, and are converged to about 5%, except beside narrow peaks and in dips. Those at the Fermi level are averaged over about 0.1 eV, so beside a steep edge they take in its tail.", "The rest of the states lies in shells that aren't named, such as most elements' outer s, or in no orbital, as between the atoms. Most metals' empty p shells aren't projected on, so their neighbours' counts and shares take in part of that weight.", "The d shell of Sc is wide enough to take in part of the neighbours' states, so its weight in the filled states and at the Fermi level can be too high.", "The remaining notes are on the crystal's structure and ground state.", "r²SCAN can give a metal moments that are too large, or that the real one lacks, and can choose the wrong order."], "caution": "The crystal's structure or ground state is in some doubt; see the notes after the results.", "structure": {"cell": {"a": 14.187, "b": 21.42, "c": 3.404}, "sites": [["Sc", "2a", 0, 0, 0], ["Sc", "4g", 0.3078, 0, 0], ["Sc", "4i", 0, 0.1538, 0], ["Sc", "4i", 0, 0.3702, 0], ["Sc", "8p", 0.246, 0.1701, 0], ["Mg", "2c", 0.5, 0, 0.5], ["Mg", "8q", 0.1069, 0.2587, 0.5], ["Mg", "8q", 0.1454, 0.0722, 0.5], ["Pd", "8q", 0.1491, 0.3992, 0.5]], "relaxed_in": "r²SCAN", "starting_structure": "a guess, made by putting other elements into another crystal's structure, and relaxing or resizing it with learned potentials"}, "values": {"filled_shells": {"Sc 3d": {"electrons_per_atom": 2.0, "centre_eV": -1.27, "lower_mark_eV": -3.7, "upper_mark_eV": -0.1}, "Pd 4d": {"electrons_per_atom": 9.3, "centre_eV": -3.74, "lower_mark_eV": -4.3, "upper_mark_eV": -2.9}}, "states_at_the_fermi_level_per_eV_per_atom": 0.91, "mean_states_per_eV_per_atom_in_ranges_from_the_fermi_level": {"−1.5 to 0 eV": 0.67, "−0.3 to 0 eV": 0.85, "0 to 0.3 eV": 0.81, "0 to 1.5 eV": 0.9}, "shares_at_the_fermi_level_percent": {"Sc 3d": 69, "Pd 4d": 2, "the rest": 30}, "states_at_the_fermi_level_per_eV_per_atom_of_its_element": {"Sc 3d": 1.36, "Pd 4d": 0.086}}, "ground_state": {"method": "r²SCAN", "program": "our DFT code", "energy_above_hull_meV_per_atom": 2, "magnetic_order": "antiferromagnetic", "kind_of_order_is_decided_in_this_method": false}, "notes_on_the_results": {"notes": ["Within 1.5 eV of the Fermi level the density of states, per eV and atom and averaged over about 0.1 eV, is highest (1.26) at +1.35 eV. Within 1.5 eV of the Fermi level it is lowest (0.43) at the lower end of that range.", "The remaining notes are on the crystal's structure and ground state.", "The magnetic order is undecided, since the lowest states are too close to rank with confidence."]}, "run_times": {"this_property": ["Our DFT code, r²SCAN single point with density of states (48 atoms, 90 k-points, 342-point k-mesh for the density of states, spin-polarised): 13 min on 16 vCPUs (AMD EPYC)."]}}